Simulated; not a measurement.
{"series": "Thermal ALD on Ir(211) from Ir(MeCp)(chd)", "what_changes": "the co-reactant", "about": "These values are gathered from the members' own records, and the series may have further members that aren't given here. A pair of members is compared in the methods that have both. The methods disagree on it if two put it in opposite orders, each by more than any stated margin, and it's otherwise too close to tell if one is within that margin. Signs are counted likewise. A percentage is null where the mean size is within the margin. Agreement between methods doesn't show that they're right.", "quantities": [{"quantity": "the lowest temperature at which the film grows, limited or not, in K", "methods_and_checks": ["Our own mean-field simulations of thermal ALD on one face of the film, every 25 °C from 50 to 650 °C, with rate constants from plane-wave DFT: rev-vdW-DF2's structures and vibrations, and each functional's single points. The model has only the film's own surface and buries free carbon only where a quantity says so, so it can miss the decomposition that ends a real window. It assumes that by-products never return, so that an uphill cycle can run, that a dose of Si or B limits itself, and that just one layer of a compound film can react in a cycle, and mixes freely. It also assumes that H and a co-reactant's own species don't crowd the precursor's, though in DFT's layers they do. Many windows rest on that, so a note gives rev-vdW-DF2's value with shared crowding where it differs. Each cycle has its own list of steps, whose choice can change a carbon-bearing precursor's growth hundreds of times, and decide whether there is any. A full layer can jam, since a step's products need their whole size in it, which can give a false lack of growth. Growth counts as the film's where it's near its composition, the precursor doesn't go on depositing with its residues, and no one foreign solid stays favoured, with over one atom a nm² of its foreign elements on the face, through all the doses (in unlimited growth, the precursor's) of the last cycle, or of most of the last ones where they swing. One usually is after some dose, so a real film may be impure. Growth doesn't count as self-limited where a longer dose of the precursor, or of a co-reactant with Al or Zn, was found to raise the deposit steeply, to several layers. All four functionals put every checked deposition from a halide, a carbonyl or RuO4 too far uphill, by about half of its enthalpy's mean size, so a lack of growth, or etching, may be false even where they agree. This model missed our pass mark against published processes (70% of each outcome right, and temperatures within 50 K, better than guessing their median and 75% in order). So did an earlier version, whose cases guided its changes. It ran at its own doses, on flat faces, and is fitted to no case, but wasn't built blind to any. Growth counted, self-limited or not, at any temperature that the paper tried, unless one foreign solid stayed favoured. The figures are rev-vdW-DF2's. Its new cases are too few for a pass. Of 6 processes that grew the metal, it grew it in 3, but all of those are just old cases with one more dose. In 6 that grew an oxide or a nitride, it grew no metal, but nothing else either. For 7 precursors, its temperatures of decomposition were a mean 219 K from the published ones (42% of the absolute temperature; +162 K with its sign), or 120 K (23%; +40 K) if their carbon can become graphite, against 85 K for guessing their median. Many of the published ones are only upper bounds, and one is disputed. On the old cases, which are no test of the changes, it grew the metal in 19 of the 24 that did (RPBE in 4, and rev-vdW-DF2 in 2 if every adsorbate crowds every other), and wrongly in 3 of the 11 that didn't. It was off by 78 K (16%; +58 K) in 18 lowest reported temperatures of growth, against 47 K for guessing, and by 267 K (50%; +255 K) in 8 of decomposition, or 126 K (24%; +37 K) with graphite, against 86 K. Temperatures outside 50 to 650 °C count as those ends, and without graphite 9 of the 15 precursors didn't decompose below 650 °C. Most of the processes that grew the metal burn the ligands of Ru, Rh or Ir, and none confirms the model's growth from a chloride, or of a silicide or an aluminide. The model also missed our pass mark on published processes for Co, Cu, Ni, Pt, W and four nitrides, with no silicide or aluminide among them. They were listed beforehand, but the model was then changed after runs on closely related cycles, and a few weren't calculated. In rev-vdW-DF2 it grew the metal in 13 of 15 that did (7 if every adsorbate crowds every other, and 4 in RPBE), though two of those were only a Cu precursor's own decomposition. The count stayed at 13 until more of nitrogen's steps were added, which made it 14, but that came after these results had been seen, so the gain is no test. It grew the metal in just 2 of 12 more that had been set aside as poorer tests. It grew a conducting nitride in 2 of 10 that did, and only from 450 °C. Of 28 that gave an oxide, another nitride or nothing, it wrongly grew the conductor in 11 (4 with that crowding), and nothing in 14. With O₂ or O₃ as the only co-reactant, all 12 processes of Co, Cu, Ni and W really gave oxides, but it gave the metal in 7. It was off by a mean 122 K (23% of the absolute temperature; +89 K with its sign) in 11 lowest reported temperatures of growth, most of all on the nitrides, against 79 K for guessing their median. In 11 temperatures of decomposition, many only bounds and none on Cu or Ni, it was off by 264 K (51%; +264 K), or 135 K (26%; +84 K) with graphite, against 66 K. Those figures count as 650 °C the 2 that didn't grow below that, and the 7 that didn't decompose (1 with graphite)."], "members": [{"member": "CH3OH", "note": "None up to 923 K in rev-vdW-DF2, r²SCAN+rVV10, optB88-vdW and RPBE. How much of it would form wasn't calculated. At 475 to 500 °C in rev-vdW-DF2; 525 and 575 °C in r²SCAN+rVV10 the deposit rises in step with the precursor's dose, though the precursor alone deposits almost nothing. That run has only the shared steps, and may crowd the precursor's own O, N or Si differently, so either result may be false. In the model all sites are alike, and each fragment and top has the best place that was found, so on this face every site can act as the step's edge, and the terraces have no paths of their own. As the precursor lands, a ligand already lets go of much of its hold on the metal, so its binding includes that, and its first barriers aren't those of the whole molecule. Whether a search finds such a form is partly chance, and can make similar precursors' binding differ by over 2 eV. The precursor's carbon has no sink in the model's main runs, so any that stays shuts the face, and limits the growth by assumption. A lack of deposition by the precursor alone, or a window's upper end, is therefore no sign that it's stable. In the other limit, if its carbon can also become graphite with no barrier, which may be too easy, the precursor alone first goes on depositing at 75 °C in rev-vdW-DF2. Growth counts as self-limited at 525 to 650 °C in rev-vdW-DF2; 550 and 600 to 650 °C in r²SCAN+rVV10; 575 to 650 °C in optB88-vdW, though it's unlimited at a lower temperature. Only thresholds tell the two apart, so it may still rise in step with the dose. "}, {"member": "H2", "note": "The cycles already deposit from 348 K in rev-vdW-DF2 (solid C), 373 K in r²SCAN+rVV10 (solid C) and 348 K in optB88-vdW (solid C), and only the favouring of that solid keeps this from counting. How much of it would form wasn't calculated. At 375 °C rev-vdW-DF2 favours solid C after Ir(MeCp)(chd), by 0.79 eV an atom. The model keeps such atoms on top, for another dose to remove, so a real film may be less pure, or that solid. In the model all sites are alike, and each fragment and top has the best place that was found, so on this face every site can act as the step's edge, and the terraces have no paths of their own. As the precursor lands, a ligand already lets go of much of its hold on the metal, so its binding includes that, and its first barriers aren't those of the whole molecule. Whether a search finds such a form is partly chance, and can make similar precursors' binding differ by over 2 eV. The precursor's carbon has no sink in the model's main runs, so any that stays shuts the face, and limits the growth by assumption. A lack of deposition by the precursor alone, or a window's upper end, is therefore no sign that it's stable. In the other limit, if its carbon can also become graphite with no barrier, which may be too easy, the precursor alone first goes on depositing at 75 °C in rev-vdW-DF2. Only thresholds tell the two apart, so it may still rise in step with the dose. At 350 °C in rev-vdW-DF2 the cycles don't settle, but swing, and their mean is given. Such swings need the model's uniform layer, and may not be real.", "r²SCAN+rVV10": 473.0, "RPBE": 398.0}, {"member": "H2O", "note": "With shared crowding, none. How much of it would form wasn't calculated. At 350 °C rev-vdW-DF2 favours solid C after Ir(MeCp)(chd), by 0.75 eV an atom. The model keeps such atoms on top, for another dose to remove, so a real film may be less pure, or that solid. In the model all sites are alike, and each fragment and top has the best place that was found, so on this face every site can act as the step's edge, and the terraces have no paths of their own. As the precursor lands, a ligand already lets go of much of its hold on the metal, so its binding includes that, and its first barriers aren't those of the whole molecule. Whether a search finds such a form is partly chance, and can make similar precursors' binding differ by over 2 eV. The precursor's carbon has no sink in the model's main runs, so any that stays shuts the face, and limits the growth by assumption. A lack of deposition by the precursor alone, or a window's upper end, is therefore no sign that it's stable. In the other limit, if its carbon can also become graphite with no barrier, which may be too easy, the precursor alone first goes on depositing at 75 °C in rev-vdW-DF2. Only thresholds tell the two apart, so it may still rise in step with the dose.", "RPBE": 573.0}, {"member": "HCOOH", "note": "With shared crowding, none. How much of it would form wasn't calculated. At 300 °C in rev-vdW-DF2 the deposit rises in step with the precursor's dose, though the precursor alone deposits almost nothing. That run has only the shared steps, and may crowd the precursor's own O, N or Si differently, so either result may be false. In the model all sites are alike, and each fragment and top has the best place that was found, so on this face every site can act as the step's edge, and the terraces have no paths of their own. As the precursor lands, a ligand already lets go of much of its hold on the metal, so its binding includes that, and its first barriers aren't those of the whole molecule. Whether a search finds such a form is partly chance, and can make similar precursors' binding differ by over 2 eV. The precursor's carbon has no sink in the model's main runs, so any that stays shuts the face, and limits the growth by assumption. A lack of deposition by the precursor alone, or a window's upper end, is therefore no sign that it's stable. In the other limit, if its carbon can also become graphite with no barrier, which may be too easy, the precursor alone first goes on depositing at 75 °C in rev-vdW-DF2. Only thresholds tell the two apart, so it may still rise in step with the dose. At 300 to 400 and 475 °C in RPBE the cycles don't settle, but swing, and their mean is given. Such swings need the model's uniform layer, and may not be real.", "RPBE": 748.0}, {"member": "N2H4", "note": "The cycles already deposit from 348 K in rev-vdW-DF2 (solid C), 373 K in r²SCAN+rVV10 (solid C) and 348 K in optB88-vdW (solid C), and only the favouring of that solid keeps this from counting. How much of it would form wasn't calculated. At 375 °C rev-vdW-DF2 favours solid C after Ir(MeCp)(chd), by 0.78 eV an atom. The model keeps such atoms on top, for another dose to remove, so a real film may be less pure, or that solid. At 575 °C in r²SCAN+rVV10 the deposit rises in step with the precursor's dose, though the precursor alone deposits almost nothing. That run has only the shared steps, and may crowd the precursor's own O, N or Si differently, so either result may be false. In the model all sites are alike, and each fragment and top has the best place that was found, so on this face every site can act as the step's edge, and the terraces have no paths of their own. As the precursor lands, a ligand already lets go of much of its hold on the metal, so its binding includes that, and its first barriers aren't those of the whole molecule. Whether a search finds such a form is partly chance, and can make similar precursors' binding differ by over 2 eV. The precursor's carbon has no sink in the model's main runs, so any that stays shuts the face, and limits the growth by assumption. A lack of deposition by the precursor alone, or a window's upper end, is therefore no sign that it's stable. In the other limit, if its carbon can also become graphite with no barrier, which may be too easy, the precursor alone first goes on depositing at 75 °C in rev-vdW-DF2. Only thresholds tell the two apart, so it may still rise in step with the dose. At 325 °C in optB88-vdW the cycles don't settle, but swing, and their mean is given. Such swings need the model's uniform layer, and may not be real.", "RPBE": 473.0}, {"member": "NH3", "note": "With shared crowding, none. How much of it would form wasn't calculated. At 375 °C rev-vdW-DF2 favours solid C after Ir(MeCp)(chd), by 0.78 eV an atom. The model keeps such atoms on top, for another dose to remove, so a real film may be less pure, or that solid. At 575 °C in r²SCAN+rVV10 the deposit rises in step with the precursor's dose, though the precursor alone deposits almost nothing. That run has only the shared steps, and may crowd the precursor's own O, N or Si differently, so either result may be false. In the model all sites are alike, and each fragment and top has the best place that was found, so on this face every site can act as the step's edge, and the terraces have no paths of their own. As the precursor lands, a ligand already lets go of much of its hold on the metal, so its binding includes that, and its first barriers aren't those of the whole molecule. Whether a search finds such a form is partly chance, and can make similar precursors' binding differ by over 2 eV. The precursor's carbon has no sink in the model's main runs, so any that stays shuts the face, and limits the growth by assumption. A lack of deposition by the precursor alone, or a window's upper end, is therefore no sign that it's stable. In the other limit, if its carbon can also become graphite with no barrier, which may be too easy, the precursor alone first goes on depositing at 75 °C in rev-vdW-DF2. Only thresholds tell the two apart, so it may still rise in step with the dose."}, {"member": "O2", "note": "None up to 923 K in optB88-vdW and RPBE. With shared crowding, none. The cycles already deposit from 348 K in rev-vdW-DF2 (solid C), 348 K in r²SCAN+rVV10 (solid C) and 323 K in optB88-vdW (solid C), and only the favouring of that solid keeps this from counting. How much of it would form wasn't calculated. At 350 °C rev-vdW-DF2 favours solid C after Ir(MeCp)(chd), by 0.75 eV an atom; and IrO2 after O2, by 0.38 eV an atom. The model keeps such atoms on top, for another dose to remove, so a real film may be less pure, or that solid. At 50 °C in optB88-vdW the deposit rises in step with the precursor's dose, though the precursor alone deposits almost nothing. That run has only the shared steps, and may crowd the precursor's own O, N or Si differently, so either result may be false. In the model all sites are alike, and each fragment and top has the best place that was found, so on this face every site can act as the step's edge, and the terraces have no paths of their own. As the precursor lands, a ligand already lets go of much of its hold on the metal, so its binding includes that, and its first barriers aren't those of the whole molecule. Whether a search finds such a form is partly chance, and can make similar precursors' binding differ by over 2 eV. The precursor's carbon has no sink in the model's main runs, so any that stays shuts the face, and limits the growth by assumption. A lack of deposition by the precursor alone, or a window's upper end, is therefore no sign that it's stable. In the other limit, if its carbon can also become graphite with no barrier, which may be too easy, the precursor alone first goes on depositing at 75 °C in rev-vdW-DF2. IrO2 or IrO3 leaves as fast as its vapour pressure in the model allows at 325 to 650 °C in rev-vdW-DF2; 500 to 650 °C in r²SCAN+rVV10; 325 to 650 °C in optB88-vdW. That rate is an upper bound, and the pressure can be several powers of ten off, so any etching, onset or end of growth there is unsure. Only thresholds tell the two apart, so it may still rise in step with the dose. At 275 °C in optB88-vdW the cycles don't settle, but swing, and their mean is given. Such swings need the model's uniform layer, and may not be real. It's crowded by its footprint, a rough rule on which the growth can depend strongly."}, {"member": "O2 and then H2", "note": "None up to 923 K in optB88-vdW and RPBE. With shared crowding, none. The cycles already deposit from 348 K in rev-vdW-DF2 (solid C), 348 K in r²SCAN+rVV10 (solid C) and 323 K in optB88-vdW (solid IrO2), and only the favouring of that solid keeps this from counting. How much of it would form wasn't calculated. At 375 °C rev-vdW-DF2 favours solid C after Ir(MeCp)(chd), by 0.79 eV an atom; and C after O2, by 1.90 eV an atom. The model keeps such atoms on top, for another dose to remove, so a real film may be less pure, or that solid. At 575 °C in r²SCAN+rVV10; 50 °C in optB88-vdW the deposit rises in step with the precursor's dose, though the precursor alone deposits almost nothing. That run has only the shared steps, and may crowd the precursor's own O, N or Si differently, so either result may be false. In the model all sites are alike, and each fragment and top has the best place that was found, so on this face every site can act as the step's edge, and the terraces have no paths of their own. As the precursor lands, a ligand already lets go of much of its hold on the metal, so its binding includes that, and its first barriers aren't those of the whole molecule. Whether a search finds such a form is partly chance, and can make similar precursors' binding differ by over 2 eV. The precursor's carbon has no sink in the model's main runs, so any that stays shuts the face, and limits the growth by assumption. A lack of deposition by the precursor alone, or a window's upper end, is therefore no sign that it's stable. In the other limit, if its carbon can also become graphite with no barrier, which may be too easy, the precursor alone first goes on depositing at 75 °C in rev-vdW-DF2. IrO2 or IrO3 leaves as fast as its vapour pressure in the model allows at 325 to 650 °C in rev-vdW-DF2; 500 to 650 °C in r²SCAN+rVV10; 325 to 650 °C in optB88-vdW. That rate is an upper bound, and the pressure can be several powers of ten off, so any etching, onset or end of growth there is unsure. Only thresholds tell the two apart, so it may still rise in step with the dose."}, {"member": "O3", "note": "None up to 923 K in optB88-vdW and RPBE. With shared crowding, none. How much of it would form wasn't calculated. At 350 °C rev-vdW-DF2 favours solid C after Ir(MeCp)(chd), by 0.75 eV an atom; and IrO2 after O3, by 0.96 eV an atom. The model keeps such atoms on top, for another dose to remove, so a real film may be less pure, or that solid. In the model all sites are alike, and each fragment and top has the best place that was found, so on this face every site can act as the step's edge, and the terraces have no paths of their own. As the precursor lands, a ligand already lets go of much of its hold on the metal, so its binding includes that, and its first barriers aren't those of the whole molecule. Whether a search finds such a form is partly chance, and can make similar precursors' binding differ by over 2 eV. The precursor's carbon has no sink in the model's main runs, so any that stays shuts the face, and limits the growth by assumption. A lack of deposition by the precursor alone, or a window's upper end, is therefore no sign that it's stable. In the other limit, if its carbon can also become graphite with no barrier, which may be too easy, the precursor alone first goes on depositing at 75 °C in rev-vdW-DF2. IrO2 or IrO3 leaves as fast as its vapour pressure in the model allows at 325 and 400 to 650 °C in rev-vdW-DF2; 500 to 650 °C in r²SCAN+rVV10; 325 to 650 °C in optB88-vdW; 75 °C in RPBE. That rate is an upper bound, and the pressure can be several powers of ten off, so any etching, onset or end of growth there is unsure. Growth counts as self-limited at 325 °C in rev-vdW-DF2; 525 to 600 °C in r²SCAN+rVV10, though it's unlimited at a lower temperature. Only thresholds tell the two apart, so it may still rise in step with the dose. A functional was run so long at one temperature at most, so growth may start late at others too. At 275 °C in optB88-vdW the cycles don't settle, but swing, and their mean is given. Such swings need the model's uniform layer, and may not be real. Up to 400 °C the film is etched as IrO3 in only some functionals (50 to 400 °C in RPBE), so that may be their error. At 50 °C that gas's vapour pressure is about 1e-21 Pa in rev-vdW-DF2, 1e-30 Pa in r²SCAN+rVV10, 1e-22 Pa in optB88-vdW and 1e2 Pa in RPBE. In rev-vdW-DF2 at 50 to 75 and 150 to 475 °C the cycles leave over 1.5 units of adsorbed oxide on each nm². It's crowded by its footprint, a rough rule on which the growth can depend strongly. Near or below the simulated amounts of O*, DFT's layers rebuild the face or react, so their saturation is unsure, and a real face may go on reacting."}, {"member": "O3 and then H2", "note": "None up to 923 K in optB88-vdW and RPBE. Perhaps lower in r²SCAN+rVV10. With shared crowding, 348 K. The cycles already deposit from 348 K in rev-vdW-DF2 (solid C) and 348 K in optB88-vdW (solid C), and only the favouring of that solid keeps this from counting. How much of it would form wasn't calculated. At 375 °C rev-vdW-DF2 favours solid C after Ir(MeCp)(chd), by 0.79 eV an atom; and C after O3, by 1.44 eV an atom. The model keeps such atoms on top, for another dose to remove, so a real film may be less pure, or that solid. At 575 °C in r²SCAN+rVV10 the deposit rises in step with the precursor's dose, though the precursor alone deposits almost nothing. That run has only the shared steps, and may crowd the precursor's own O, N or Si differently, so either result may be false. In the model all sites are alike, and each fragment and top has the best place that was found, so on this face every site can act as the step's edge, and the terraces have no paths of their own. As the precursor lands, a ligand already lets go of much of its hold on the metal, so its binding includes that, and its first barriers aren't those of the whole molecule. Whether a search finds such a form is partly chance, and can make similar precursors' binding differ by over 2 eV. The precursor's carbon has no sink in the model's main runs, so any that stays shuts the face, and limits the growth by assumption. A lack of deposition by the precursor alone, or a window's upper end, is therefore no sign that it's stable. In the other limit, if its carbon can also become graphite with no barrier, which may be too easy, the precursor alone first goes on depositing at 75 °C in rev-vdW-DF2. IrO2 or IrO3 leaves as fast as its vapour pressure in the model allows at 325 and 400 to 650 °C in rev-vdW-DF2; 500 to 650 °C in r²SCAN+rVV10; 325 to 650 °C in optB88-vdW; 75 °C in RPBE. That rate is an upper bound, and the pressure can be several powers of ten off, so any etching, onset or end of growth there is unsure. Only thresholds tell the two apart, so it may still rise in step with the dose. Up to 400 °C the film is etched as IrO3 in only some functionals (50 to 400 °C in RPBE), so that may be their error. At 50 °C that gas's vapour pressure is about 1e-21 Pa in rev-vdW-DF2, 1e-30 Pa in r²SCAN+rVV10, 1e-22 Pa in optB88-vdW and 1e2 Pa in RPBE.", "r²SCAN+rVV10": 323.0}]}, {"quantity": "the width of the film's window of self-limited growth up to 400 °C, in K (25 for each temperature in it)", "methods_and_checks": ["Our own mean-field simulations of thermal ALD on one face of the film, every 25 °C from 50 to 650 °C, with rate constants from plane-wave DFT: rev-vdW-DF2's structures and vibrations, and each functional's single points. The model has only the film's own surface and buries free carbon only where a quantity says so, so it can miss the decomposition that ends a real window. It assumes that by-products never return, so that an uphill cycle can run, that a dose of Si or B limits itself, and that just one layer of a compound film can react in a cycle, and mixes freely. It also assumes that H and a co-reactant's own species don't crowd the precursor's, though in DFT's layers they do. Many windows rest on that, so a note gives rev-vdW-DF2's value with shared crowding where it differs. Each cycle has its own list of steps, whose choice can change a carbon-bearing precursor's growth hundreds of times, and decide whether there is any. A full layer can jam, since a step's products need their whole size in it, which can give a false lack of growth. Growth counts as the film's where it's near its composition, the precursor doesn't go on depositing with its residues, and no one foreign solid stays favoured, with over one atom a nm² of its foreign elements on the face, through all the doses (in unlimited growth, the precursor's) of the last cycle, or of most of the last ones where they swing. One usually is after some dose, so a real film may be impure. Growth doesn't count as self-limited where a longer dose of the precursor, or of a co-reactant with Al or Zn, was found to raise the deposit steeply, to several layers. All four functionals put every checked deposition from a halide, a carbonyl or RuO4 too far uphill, by about half of its enthalpy's mean size, so a lack of growth, or etching, may be false even where they agree. This model missed our pass mark against published processes (70% of each outcome right, and temperatures within 50 K, better than guessing their median and 75% in order). So did an earlier version, whose cases guided its changes. It ran at its own doses, on flat faces, and is fitted to no case, but wasn't built blind to any. Growth counted, self-limited or not, at any temperature that the paper tried, unless one foreign solid stayed favoured. The figures are rev-vdW-DF2's. Its new cases are too few for a pass. Of 6 processes that grew the metal, it grew it in 3, but all of those are just old cases with one more dose. In 6 that grew an oxide or a nitride, it grew no metal, but nothing else either. For 7 precursors, its temperatures of decomposition were a mean 219 K from the published ones (42% of the absolute temperature; +162 K with its sign), or 120 K (23%; +40 K) if their carbon can become graphite, against 85 K for guessing their median. Many of the published ones are only upper bounds, and one is disputed. On the old cases, which are no test of the changes, it grew the metal in 19 of the 24 that did (RPBE in 4, and rev-vdW-DF2 in 2 if every adsorbate crowds every other), and wrongly in 3 of the 11 that didn't. It was off by 78 K (16%; +58 K) in 18 lowest reported temperatures of growth, against 47 K for guessing, and by 267 K (50%; +255 K) in 8 of decomposition, or 126 K (24%; +37 K) with graphite, against 86 K. Temperatures outside 50 to 650 °C count as those ends, and without graphite 9 of the 15 precursors didn't decompose below 650 °C. Most of the processes that grew the metal burn the ligands of Ru, Rh or Ir, and none confirms the model's growth from a chloride, or of a silicide or an aluminide. The model also missed our pass mark on published processes for Co, Cu, Ni, Pt, W and four nitrides, with no silicide or aluminide among them. They were listed beforehand, but the model was then changed after runs on closely related cycles, and a few weren't calculated. In rev-vdW-DF2 it grew the metal in 13 of 15 that did (7 if every adsorbate crowds every other, and 4 in RPBE), though two of those were only a Cu precursor's own decomposition. The count stayed at 13 until more of nitrogen's steps were added, which made it 14, but that came after these results had been seen, so the gain is no test. It grew the metal in just 2 of 12 more that had been set aside as poorer tests. It grew a conducting nitride in 2 of 10 that did, and only from 450 °C. Of 28 that gave an oxide, another nitride or nothing, it wrongly grew the conductor in 11 (4 with that crowding), and nothing in 14. With O₂ or O₃ as the only co-reactant, all 12 processes of Co, Cu, Ni and W really gave oxides, but it gave the metal in 7. It was off by a mean 122 K (23% of the absolute temperature; +89 K with its sign) in 11 lowest reported temperatures of growth, most of all on the nitrides, against 79 K for guessing their median. In 11 temperatures of decomposition, many only bounds and none on Cu or Ni, it was off by 264 K (51%; +264 K), or 135 K (26%; +84 K) with graphite, against 66 K. Those figures count as 650 °C the 2 that didn't grow below that, and the 7 that didn't decompose (1 with graphite)."], "members": [{"member": "CH3OH", "note": "At 475 to 500 °C in rev-vdW-DF2; 525 and 575 °C in r²SCAN+rVV10 the deposit rises in step with the precursor's dose, though the precursor alone deposits almost nothing. That run has only the shared steps, and may crowd the precursor's own O, N or Si differently, so either result may be false. In the model all sites are alike, and each fragment and top has the best place that was found, so on this face every site can act as the step's edge, and the terraces have no paths of their own. As the precursor lands, a ligand already lets go of much of its hold on the metal, so its binding includes that, and its first barriers aren't those of the whole molecule. Whether a search finds such a form is partly chance, and can make similar precursors' binding differ by over 2 eV. The precursor's carbon has no sink in the model's main runs, so any that stays shuts the face, and limits the growth by assumption. A lack of deposition by the precursor alone, or a window's upper end, is therefore no sign that it's stable. In the other limit, if its carbon can also become graphite with no barrier, which may be too easy, the precursor alone first goes on depositing at 75 °C in rev-vdW-DF2. Growth counts as self-limited at 525 to 650 °C in rev-vdW-DF2; 550 and 600 to 650 °C in r²SCAN+rVV10; 575 to 650 °C in optB88-vdW, though it's unlimited at a lower temperature. Only thresholds tell the two apart, so it may still rise in step with the dose. ", "r²SCAN+rVV10": 0.0, "optB88-vdW": 0.0, "RPBE": 0.0}, {"member": "H2", "note": "With shared crowding, 0 K. The precursor's own deposition leaves 25 K of rev-vdW-DF2's window if its carbon can also become graphite with no barrier. At 375 °C rev-vdW-DF2 favours solid C after Ir(MeCp)(chd), by 0.79 eV an atom. The model keeps such atoms on top, for another dose to remove, so a real film may be less pure, or that solid. In the model all sites are alike, and each fragment and top has the best place that was found, so on this face every site can act as the step's edge, and the terraces have no paths of their own. As the precursor lands, a ligand already lets go of much of its hold on the metal, so its binding includes that, and its first barriers aren't those of the whole molecule. Whether a search finds such a form is partly chance, and can make similar precursors' binding differ by over 2 eV. The precursor's carbon has no sink in the model's main runs, so any that stays shuts the face, and limits the growth by assumption. A lack of deposition by the precursor alone, or a window's upper end, is therefore no sign that it's stable. In the other limit, if its carbon can also become graphite with no barrier, which may be too easy, the precursor alone first goes on depositing at 75 °C in rev-vdW-DF2. Only thresholds tell the two apart, so it may still rise in step with the dose. At 350 °C in rev-vdW-DF2 the cycles don't settle, but swing, and their mean is given. Such swings need the model's uniform layer, and may not be real.", "optB88-vdW": 0.0, "RPBE": 300.0}, {"member": "H2O", "note": "With shared crowding, 0 K. The precursor's own deposition leaves 0 K of rev-vdW-DF2's window if its carbon can also become graphite with no barrier. At 350 °C rev-vdW-DF2 favours solid C after Ir(MeCp)(chd), by 0.75 eV an atom. The model keeps such atoms on top, for another dose to remove, so a real film may be less pure, or that solid. In the model all sites are alike, and each fragment and top has the best place that was found, so on this face every site can act as the step's edge, and the terraces have no paths of their own. As the precursor lands, a ligand already lets go of much of its hold on the metal, so its binding includes that, and its first barriers aren't those of the whole molecule. Whether a search finds such a form is partly chance, and can make similar precursors' binding differ by over 2 eV. The precursor's carbon has no sink in the model's main runs, so any that stays shuts the face, and limits the growth by assumption. A lack of deposition by the precursor alone, or a window's upper end, is therefore no sign that it's stable. In the other limit, if its carbon can also become graphite with no barrier, which may be too easy, the precursor alone first goes on depositing at 75 °C in rev-vdW-DF2. Only thresholds tell the two apart, so it may still rise in step with the dose.", "optB88-vdW": 0.0}, {"member": "HCOOH", "note": "At 300 °C in rev-vdW-DF2 the deposit rises in step with the precursor's dose, though the precursor alone deposits almost nothing. That run has only the shared steps, and may crowd the precursor's own O, N or Si differently, so either result may be false. In the model all sites are alike, and each fragment and top has the best place that was found, so on this face every site can act as the step's edge, and the terraces have no paths of their own. As the precursor lands, a ligand already lets go of much of its hold on the metal, so its binding includes that, and its first barriers aren't those of the whole molecule. Whether a search finds such a form is partly chance, and can make similar precursors' binding differ by over 2 eV. The precursor's carbon has no sink in the model's main runs, so any that stays shuts the face, and limits the growth by assumption. A lack of deposition by the precursor alone, or a window's upper end, is therefore no sign that it's stable. In the other limit, if its carbon can also become graphite with no barrier, which may be too easy, the precursor alone first goes on depositing at 75 °C in rev-vdW-DF2. Only thresholds tell the two apart, so it may still rise in step with the dose. At 300 to 400 and 475 °C in RPBE the cycles don't settle, but swing, and their mean is given. Such swings need the model's uniform layer, and may not be real.", "r²SCAN+rVV10": 0.0, "optB88-vdW": 0.0, "RPBE": 0.0}, {"member": "N2H4", "note": "With shared crowding, 0 K. The precursor's own deposition leaves 0 K of rev-vdW-DF2's window if its carbon can also become graphite with no barrier. At 375 °C rev-vdW-DF2 favours solid C after Ir(MeCp)(chd), by 0.78 eV an atom. The model keeps such atoms on top, for another dose to remove, so a real film may be less pure, or that solid. At 575 °C in r²SCAN+rVV10 the deposit rises in step with the precursor's dose, though the precursor alone deposits almost nothing. That run has only the shared steps, and may crowd the precursor's own O, N or Si differently, so either result may be false. In the model all sites are alike, and each fragment and top has the best place that was found, so on this face every site can act as the step's edge, and the terraces have no paths of their own. As the precursor lands, a ligand already lets go of much of its hold on the metal, so its binding includes that, and its first barriers aren't those of the whole molecule. Whether a search finds such a form is partly chance, and can make similar precursors' binding differ by over 2 eV. The precursor's carbon has no sink in the model's main runs, so any that stays shuts the face, and limits the growth by assumption. A lack of deposition by the precursor alone, or a window's upper end, is therefore no sign that it's stable. In the other limit, if its carbon can also become graphite with no barrier, which may be too easy, the precursor alone first goes on depositing at 75 °C in rev-vdW-DF2. Only thresholds tell the two apart, so it may still rise in step with the dose. At 325 °C in optB88-vdW the cycles don't settle, but swing, and their mean is given. Such swings need the model's uniform layer, and may not be real.", "optB88-vdW": 0.0}, {"member": "NH3", "note": "With shared crowding, 0 K. The precursor's own deposition leaves 25 K of rev-vdW-DF2's window if its carbon can also become graphite with no barrier. At 375 °C rev-vdW-DF2 favours solid C after Ir(MeCp)(chd), by 0.78 eV an atom. The model keeps such atoms on top, for another dose to remove, so a real film may be less pure, or that solid. At 575 °C in r²SCAN+rVV10 the deposit rises in step with the precursor's dose, though the precursor alone deposits almost nothing. That run has only the shared steps, and may crowd the precursor's own O, N or Si differently, so either result may be false. In the model all sites are alike, and each fragment and top has the best place that was found, so on this face every site can act as the step's edge, and the terraces have no paths of their own. As the precursor lands, a ligand already lets go of much of its hold on the metal, so its binding includes that, and its first barriers aren't those of the whole molecule. Whether a search finds such a form is partly chance, and can make similar precursors' binding differ by over 2 eV. The precursor's carbon has no sink in the model's main runs, so any that stays shuts the face, and limits the growth by assumption. A lack of deposition by the precursor alone, or a window's upper end, is therefore no sign that it's stable. In the other limit, if its carbon can also become graphite with no barrier, which may be too easy, the precursor alone first goes on depositing at 75 °C in rev-vdW-DF2. Only thresholds tell the two apart, so it may still rise in step with the dose.", "optB88-vdW": 0.0}, {"member": "O2", "note": "With shared crowding, 0 K. At 350 °C rev-vdW-DF2 favours solid C after Ir(MeCp)(chd), by 0.75 eV an atom; and IrO2 after O2, by 0.38 eV an atom. The model keeps such atoms on top, for another dose to remove, so a real film may be less pure, or that solid. At 50 °C in optB88-vdW the deposit rises in step with the precursor's dose, though the precursor alone deposits almost nothing. That run has only the shared steps, and may crowd the precursor's own O, N or Si differently, so either result may be false. In the model all sites are alike, and each fragment and top has the best place that was found, so on this face every site can act as the step's edge, and the terraces have no paths of their own. As the precursor lands, a ligand already lets go of much of its hold on the metal, so its binding includes that, and its first barriers aren't those of the whole molecule. Whether a search finds such a form is partly chance, and can make similar precursors' binding differ by over 2 eV. The precursor's carbon has no sink in the model's main runs, so any that stays shuts the face, and limits the growth by assumption. A lack of deposition by the precursor alone, or a window's upper end, is therefore no sign that it's stable. In the other limit, if its carbon can also become graphite with no barrier, which may be too easy, the precursor alone first goes on depositing at 75 °C in rev-vdW-DF2. IrO2 or IrO3 leaves as fast as its vapour pressure in the model allows at 325 to 650 °C in rev-vdW-DF2; 500 to 650 °C in r²SCAN+rVV10; 325 to 650 °C in optB88-vdW. That rate is an upper bound, and the pressure can be several powers of ten off, so any etching, onset or end of growth there is unsure. Only thresholds tell the two apart, so it may still rise in step with the dose. At 275 °C in optB88-vdW the cycles don't settle, but swing, and their mean is given. Such swings need the model's uniform layer, and may not be real. It's crowded by its footprint, a rough rule on which the growth can depend strongly.", "optB88-vdW": 0.0, "RPBE": 0.0}, {"member": "O2 and then H2", "note": "With shared crowding, 0 K. The precursor's own deposition leaves 0 K of rev-vdW-DF2's window if its carbon can also become graphite with no barrier. At 375 °C rev-vdW-DF2 favours solid C after Ir(MeCp)(chd), by 0.79 eV an atom; and C after O2, by 1.90 eV an atom. The model keeps such atoms on top, for another dose to remove, so a real film may be less pure, or that solid. At 575 °C in r²SCAN+rVV10; 50 °C in optB88-vdW the deposit rises in step with the precursor's dose, though the precursor alone deposits almost nothing. That run has only the shared steps, and may crowd the precursor's own O, N or Si differently, so either result may be false. In the model all sites are alike, and each fragment and top has the best place that was found, so on this face every site can act as the step's edge, and the terraces have no paths of their own. As the precursor lands, a ligand already lets go of much of its hold on the metal, so its binding includes that, and its first barriers aren't those of the whole molecule. Whether a search finds such a form is partly chance, and can make similar precursors' binding differ by over 2 eV. The precursor's carbon has no sink in the model's main runs, so any that stays shuts the face, and limits the growth by assumption. A lack of deposition by the precursor alone, or a window's upper end, is therefore no sign that it's stable. In the other limit, if its carbon can also become graphite with no barrier, which may be too easy, the precursor alone first goes on depositing at 75 °C in rev-vdW-DF2. IrO2 or IrO3 leaves as fast as its vapour pressure in the model allows at 325 to 650 °C in rev-vdW-DF2; 500 to 650 °C in r²SCAN+rVV10; 325 to 650 °C in optB88-vdW. That rate is an upper bound, and the pressure can be several powers of ten off, so any etching, onset or end of growth there is unsure. Only thresholds tell the two apart, so it may still rise in step with the dose.", "optB88-vdW": 0.0, "RPBE": 0.0}, {"member": "O3", "note": "With shared crowding, 0 K. At 350 °C rev-vdW-DF2 favours solid C after Ir(MeCp)(chd), by 0.75 eV an atom; and IrO2 after O3, by 0.96 eV an atom. The model keeps such atoms on top, for another dose to remove, so a real film may be less pure, or that solid. In the model all sites are alike, and each fragment and top has the best place that was found, so on this face every site can act as the step's edge, and the terraces have no paths of their own. As the precursor lands, a ligand already lets go of much of its hold on the metal, so its binding includes that, and its first barriers aren't those of the whole molecule. Whether a search finds such a form is partly chance, and can make similar precursors' binding differ by over 2 eV. The precursor's carbon has no sink in the model's main runs, so any that stays shuts the face, and limits the growth by assumption. A lack of deposition by the precursor alone, or a window's upper end, is therefore no sign that it's stable. In the other limit, if its carbon can also become graphite with no barrier, which may be too easy, the precursor alone first goes on depositing at 75 °C in rev-vdW-DF2. IrO2 or IrO3 leaves as fast as its vapour pressure in the model allows at 325 and 400 to 650 °C in rev-vdW-DF2; 500 to 650 °C in r²SCAN+rVV10; 325 to 650 °C in optB88-vdW; 75 °C in RPBE. That rate is an upper bound, and the pressure can be several powers of ten off, so any etching, onset or end of growth there is unsure. Growth counts as self-limited at 325 °C in rev-vdW-DF2; 525 to 600 °C in r²SCAN+rVV10, though it's unlimited at a lower temperature. Only thresholds tell the two apart, so it may still rise in step with the dose. A functional was run so long at one temperature at most, so growth may start late at others too. At 275 °C in optB88-vdW the cycles don't settle, but swing, and their mean is given. Such swings need the model's uniform layer, and may not be real. Up to 400 °C the film is etched as IrO3 in only some functionals (50 to 400 °C in RPBE), so that may be their error. At 50 °C that gas's vapour pressure is about 1e-21 Pa in rev-vdW-DF2, 1e-30 Pa in r²SCAN+rVV10, 1e-22 Pa in optB88-vdW and 1e2 Pa in RPBE. In rev-vdW-DF2 at 50 to 75 and 150 to 475 °C the cycles leave over 1.5 units of adsorbed oxide on each nm². It's crowded by its footprint, a rough rule on which the growth can depend strongly. Near or below the simulated amounts of O*, DFT's layers rebuild the face or react, so their saturation is unsure, and a real face may go on reacting.", "optB88-vdW": 0.0, "RPBE": 0.0}, {"member": "O3 and then H2", "note": "With shared crowding, 25 K. The precursor's own deposition leaves 0 K of rev-vdW-DF2's window if its carbon can also become graphite with no barrier. At 375 °C rev-vdW-DF2 favours solid C after Ir(MeCp)(chd), by 0.79 eV an atom; and C after O3, by 1.44 eV an atom. The model keeps such atoms on top, for another dose to remove, so a real film may be less pure, or that solid. At 575 °C in r²SCAN+rVV10 the deposit rises in step with the precursor's dose, though the precursor alone deposits almost nothing. That run has only the shared steps, and may crowd the precursor's own O, N or Si differently, so either result may be false. In the model all sites are alike, and each fragment and top has the best place that was found, so on this face every site can act as the step's edge, and the terraces have no paths of their own. As the precursor lands, a ligand already lets go of much of its hold on the metal, so its binding includes that, and its first barriers aren't those of the whole molecule. Whether a search finds such a form is partly chance, and can make similar precursors' binding differ by over 2 eV. The precursor's carbon has no sink in the model's main runs, so any that stays shuts the face, and limits the growth by assumption. A lack of deposition by the precursor alone, or a window's upper end, is therefore no sign that it's stable. In the other limit, if its carbon can also become graphite with no barrier, which may be too easy, the precursor alone first goes on depositing at 75 °C in rev-vdW-DF2. IrO2 or IrO3 leaves as fast as its vapour pressure in the model allows at 325 and 400 to 650 °C in rev-vdW-DF2; 500 to 650 °C in r²SCAN+rVV10; 325 to 650 °C in optB88-vdW; 75 °C in RPBE. That rate is an upper bound, and the pressure can be several powers of ten off, so any etching, onset or end of growth there is unsure. Only thresholds tell the two apart, so it may still rise in step with the dose. Up to 400 °C the film is etched as IrO3 in only some functionals (50 to 400 °C in RPBE), so that may be their error. At 50 °C that gas's vapour pressure is about 1e-21 Pa in rev-vdW-DF2, 1e-30 Pa in r²SCAN+rVV10, 1e-22 Pa in optB88-vdW and 1e2 Pa in RPBE.", "optB88-vdW": 0.0, "RPBE": 0.0}]}]}